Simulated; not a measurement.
{"series": "Adsorption of SiH2(NHtBu)2 on α-Al₂O₃(0001)", "what_changes": "how the surface is ended", "about": "These values are gathered from the members' own records, and the series may have further members that aren't given here. A pair of members is compared in the methods that have both. The methods disagree on it if two put it in opposite orders, each by more than any stated margin, and it's otherwise too close to tell if one is within that margin. Signs are counted likewise. A percentage is null where the mean size is within the margin. Agreement between methods doesn't show that they're right.", "quantities": [{"quantity": "adsorption energy, in eV", "methods_and_checks": ["Plane-wave PAW DFT, with one adsorbate in a periodic slab's cell. A learned potential proposed the poses, r²SCAN+rVV10 relaxed the best, and the other functionals took its lowest structure, which they relaxed again on metals and left as it was elsewhere, so another form may be lower in them. Each value is for the lowest structure found in which the adsorbate stays whole, counted from the clean slab and the free adsorbate, and is negative for binding. A member that reacted in every start, or in effect in its lowest structure, is missing. Reactions weren't searched for and no barrier was calculated, so a member with no remark on a lower product may be only metastable too. Members can also differ in their cell, as each one's coverage shows, and unlike surfaces in their slab's thickness and in how fully they're ended."], "members": [{"member": "bare α-Al₂O₃(0001)", "note": "0.7 per nm²; N bonded to the surface's Al at 1.88 Å, with 1 Si–N bond much stretched, with 1 Al–O bond of the slab opened; its class is unchecked against measurements; its own record has a doubt", "r²SCAN+rVV10": -3.21, "rev-vdW-DF2": -2.97, "RPBE-D3": -3.07, "HSE06-D3": -3.51, "ωB97M-V": -3.29}, {"member": "fluorinated α-Al₂O₃(0001), with 15.3 bridging F per nm²", "note": "0.7 per nm²; no bond to the surface; its class is unchecked against measurements", "r²SCAN+rVV10": -0.55, "rev-vdW-DF2": -0.47, "RPBE-D3": -0.56, "HSE06-D3": -0.68, "ωB97M-V": -0.62}, {"member": "hydroxylated α-Al₂O₃(0001), with 15.3 bridging OH per nm²", "note": "0.7 per nm²; hydrogen-bonded; its class is unchecked against measurements", "r²SCAN+rVV10": -0.99, "rev-vdW-DF2": -0.91, "RPBE-D3": -1.07, "HSE06-D3": -1.13, "ωB97M-V": -1.06}], "agreement": {"margin": 0.05, "all methods": {"on_each_member's_sign": {"agree": 3, "disagree": 0}, "on_each_pair's_order": {"agree": 3, "disagree": 0}}, "rev-vdW-DF2 against r²SCAN+rVV10": {"on_each_member's_sign": {"agree": 3, "disagree": 0}, "on_each_pair's_order": {"agree": 3, "disagree": 0}, "mean_difference": 0.133, "mean_absolute_difference_as_percent_of_the_mean_size": 8.4, "mean_absolute_difference_in_changes_between_members_as_percent_of_their_mean_size": 6.0}, "RPBE-D3 against r²SCAN+rVV10": {"on_each_member's_sign": {"agree": 3, "disagree": 0}, "on_each_pair's_order": {"agree": 3, "disagree": 0}, "mean_difference": 0.0167, "mean_absolute_difference_as_percent_of_the_mean_size": 4.8, "mean_absolute_difference_in_changes_between_members_as_percent_of_their_mean_size": 8.3}, "HSE06-D3 against r²SCAN+rVV10": {"on_each_member's_sign": {"agree": 3, "disagree": 0}, "on_each_pair's_order": {"agree": 3, "disagree": 0}, "mean_difference": -0.19, "mean_absolute_difference_as_percent_of_the_mean_size": 12.0, "mean_absolute_difference_in_changes_between_members_as_percent_of_their_mean_size": 6.4}, "ωB97M-V against r²SCAN+rVV10": {"on_each_member's_sign": {"agree": 3, "disagree": 0}, "on_each_pair's_order": {"agree": 3, "disagree": 0}, "mean_difference": -0.0733, "mean_absolute_difference_as_percent_of_the_mean_size": 4.6, "mean_absolute_difference_in_changes_between_members_as_percent_of_their_mean_size": 0.4}}}]}